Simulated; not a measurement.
{"material": "P2₁/m ZrS₃(001) on P-4m2 CdZnTe₂(112) [zincblende (110)]", "family": "junctions of semiconductors and insulators", "design": {"substrate": "CdZnTe2", "film": "ZrS3", "fit": 1}, "method": "One abrupt interface between two stoichiometric slabs in vacuum, at 0 K, with the film strained to the substrate. Indices are on the axes of each space group's standard setting. Each crystal was relaxed beforehand in r²SCAN+rVV10 in VASP. The learned potential PET-MAD ranked its faces and endings, and with D3 chose the arrangement, and but for magnetic metals and some other magnets set the film's thinning and inner displacements and each slab's far face, which DFT holds as they are. r²SCAN+rVV10 in our DFT code (PAW, 480 eV, dipole correction) relaxed up to 6 Å on each side of the interface, and the same atoms of each slab alone, for up to three pairs of endings. The values are those of the pair with the highest work of separation less the cost of its two cuts, which is the potential's less what the bare slabs gain in DFT. Band edges are those of the unstrained bulk crystals in HSE06, plus any spin–orbit shift from r²SCAN in VASP, lined up by the atoms' potentials in each slab's middle, and followed to the interface along any field there.", "check_against_measurements": {"summary": "The valence offsets were compared with published measurements on 103 pairs, whatever face was measured, and the conduction offsets on 40, many of them derived from measured gaps. They were 0.91 and 0.93 eV off (root mean square). Half of the valence offsets were within 0.38 eV, but 19 missed by over 1 eV, and the worst by 3.9 eV. Sorted afterwards, those with a face that is said to be made neutral by a partly filled plane, or with a warning of a field, did no better than predicting no change, and those with a gap of over 6 eV were about 1.2 eV off. The work and the dipole are unchecked. About a fifth of the library was added after this comparison: most of its magnets, ordered alloys and semimetals, every crystal of over 24 atoms, and those with Pr, Nd or a noble gas.", "properties": {"valence offset": {"bar": "missed, with a mean error in a change of 0.92 eV, against a bar of 0.35 and 1.76 for predicting no change", "least_change_taken_as_resolved": "0.95 eV"}, "conduction offset": {"bar": "missed, with a mean error in a change of 0.70 eV, against a bar of 0.35 and 1.42 for predicting no change", "least_change_taken_as_resolved": "0.95 eV"}}}, "warnings": ["CdZnTe₂ is a small ordered cell, which stands for a crystal whose mixed atoms are usually disordered. Its gap and band edges may differ from a random one's by a few tenths of an eV.", "Nothing tests how far the two crystals would react in time, or whether this interface could be grown. Other faces, endings or oxygen contents can give very different values."], "substrate": {"formula": "CdZnTe2", "space_group": "P-4m2", "lattice_lengths_A": [4.431, 4.431, 6.381], "face": "(112)", "cells_in_the_ending": 1, "outer_planes_before_relaxing": "CdZnTe₂, CdZnTe₂ at 2.3 Å", "on_the_relaxed_bare_face": "each element's outermost atom lies at a depth of 0.0 Å for Te, 0.9 Å for Cd and 0.9 Å for Zn", "hse06_gap_eV": 1.53, "r2scan_rvv10_gap_without_spin_orbit_coupling_eV": 1.36, "spin_orbit_coupling_included": true, "bare_ionisation_energy_eV": 5.37, "bare_electron_affinity_eV": 3.84}, "film": {"formula": "ZrS3", "space_group": "P2_1/m", "lattice_lengths_A": [5.143, 3.637, 9.022], "face": "(001)", "cells_in_the_ending": 1, "outer_planes_before_relaxing": "S₂, Zr at 1.6 Å, S at 2.5 Å", "on_the_relaxed_bare_face": "each element's outermost atom lies at a depth of 0.0 Å for S and 1.6 Å for Zr", "note": "The lattice lengths are the unstrained crystal's, and the bare levels the strained film's.", "hse06_gap_eV": 1.97, "r2scan_rvv10_gap_without_spin_orbit_coupling_eV": 1.43, "spin_orbit_coupling_included": true, "bare_ionisation_energy_eV": 6.6, "bare_electron_affinity_eV": 4.64}, "fit": "3 cells of ZrS₃(001) on 1 of CdZnTe₂(112), with [1-10] along [1-10], in 56.0 Å² and 112 atoms; the film is strained by +0.4% and −0.5% in the plane and +0.3% along its normal", "values": {"valence_offset_eV": -1.28, "conduction_offset_eV": -0.84, "work_of_separation_J_per_m2": 0.22, "shortest_distance_across_A": 3.65, "interface_dipole_eV": -0.04, "alignment": "staggered (type II), with the lower conduction edge in ZrS₃ and the higher valence edge in CdZnTe₂"}, "standard_errors": {}, "definitions": {"valence_offset_eV": "The film's valence edge less the substrate's.", "conduction_offset_eV": "The film's conduction edge less the substrate's.", "work_of_separation_J_per_m2": "The energy to part the interface into two relaxed slabs, with the film still strained.", "shortest_distance_across_A": "The shortest distance between an atom of the substrate and one of the film.", "interface_dipole_eV": "How far joining raises the film's levels against the substrate's, from where a common vacuum level puts them."}, "search": ["the learned potential PET-MAD, with D3's dispersion, relaxed 32 placings, and has a work of separation of 0.22 J/m² for this one", "CdZnTe₂ ends, before relaxing and in one cell of its face, in CdZnTe₂, CdZnTe₂ at 2.3 Å", "ZrS₃ ends, before relaxing and in one cell of its face, in S₂, Zr at 1.6 Å, S at 2.5 Å", "CdZnTe₂'s indices are on its ordered cell's axes, and its (112) is the (110) face of its parent zincblende"], "other_endings": [], "bonding": "shortest distance across 3.65 Å (S–Te, the film's atom first); contacts within 1.17 times their covalent radii and 0.7 Å of both atoms' shortest: none", "structure": {"cell_A": [[6.266, 0.0, 0.0], [0.0, 8.943, 0.0], [0.0, 0.0, 61.44]], "symbols": "Te Cd Zn Te Te Cd Zn Te Te Cd Zn Te Te Cd Zn Te Te Cd Zn Te Te Cd Zn Te Te Cd Zn Te Te Cd Zn Te Te Cd Zn Te Te Cd Zn Te S S Zr S S Zr S S S S Zr S S Zr S S S S Zr S S Zr S S S S Zr S S Zr S S S S Zr S S Zr S S S S Zr S S Zr S S S S Zr S S Zr S S S S Zr S S Zr S S S S Zr S S Zr S S", "substrate_atoms": 40, "positions_from_the_learned_potential_A": [[1.54, 8.49, 6.91], [2.68, 1.92, 7.72], [2.69, 6.33, 7.76], [1.32, 4.25, 7.07], [4.73, 6.3, 9.36], [0.09, 8.62, 9.32], [0.02, 4.15, 9.36], [4.75, 2.0, 9.55], [1.56, 4.1, 11.54], [3.13, 6.42, 11.65], [3.13, 1.95, 11.65], [1.57, 8.75, 11.75], [4.7, 1.9, 13.8], [0.0, 4.23, 13.89], [0.0, 8.7, 13.89], [4.7, 6.56, 13.98], [1.57, 8.65, 16.03], [3.13, 2.03, 16.12], [3.13, 6.5, 16.12], [1.57, 4.36, 16.22], [4.7, 6.45, 18.27], [0.0, 8.78, 18.36], [0.0, 4.31, 18.36], [4.7, 2.17, 18.45], [1.57, 4.26, 20.5], [3.13, 6.59, 20.59], [3.13, 2.11, 20.59], [1.57, 8.92, 20.69], [4.65, 2.05, 22.76], [6.23, 4.36, 22.8], [6.24, 8.86, 22.81], [4.68, 6.71, 22.93], [1.57, 8.79, 24.94], [3.16, 2.17, 25.19], [3.12, 6.65, 25.11], [1.56, 4.5, 25.11], [4.43, 6.55, 27.37], [5.81, 8.88, 26.83], [5.8, 4.47, 26.72], [4.63, 2.33, 27.54], [3.38, 7.42, 54.52], [0.89, 0.27, 54.53], [1.09, 2.36, 52.95], [3.18, 0.86, 52.03], [0.05, 0.86, 51.09], [2.14, 8.32, 50.17], [2.33, 1.47, 48.61], [4.02, 0.27, 48.59], [0.15, 0.79, 45.55], [1.84, 8.54, 45.54], [2.04, 1.68, 43.98], [4.13, 0.19, 43.07], [0.99, 0.19, 42.1], [3.08, 7.64, 41.2], [3.28, 0.79, 39.64], [0.79, 2.58, 39.62], [1.1, 0.12, 36.58], [2.79, 7.86, 36.57], [2.99, 1.01, 35.0], [0.9, 2.5, 34.09], [1.94, 8.46, 33.14], [6.12, 1.01, 32.23], [4.22, 0.11, 30.67], [1.73, 1.91, 30.63], [5.46, 1.46, 54.52], [2.97, 3.26, 54.53], [3.18, 5.34, 52.95], [5.27, 3.85, 52.03], [2.14, 3.84, 51.09], [4.22, 2.35, 50.17], [4.42, 4.45, 48.61], [6.11, 3.25, 48.59], [2.24, 3.77, 45.55], [3.93, 2.58, 45.54], [4.13, 4.66, 43.98], [6.22, 3.17, 43.07], [3.08, 3.17, 42.1], [5.17, 1.68, 41.2], [5.37, 3.77, 39.64], [2.88, 5.56, 39.62], [3.19, 3.1, 36.58], [4.87, 1.9, 36.57], [5.07, 3.99, 35.0], [2.99, 5.48, 34.09], [4.03, 2.5, 33.14], [1.95, 3.99, 32.24], [0.05, 3.12, 30.68], [3.83, 4.87, 30.67], [1.29, 4.44, 54.52], [5.06, 6.24, 54.53], [5.27, 8.32, 52.95], [1.09, 6.83, 52.03], [4.22, 6.82, 51.09], [0.05, 5.34, 50.17], [0.25, 7.43, 48.61], [1.93, 6.23, 48.59], [4.33, 6.75, 45.55], [6.02, 5.56, 45.54], [6.22, 7.64, 43.98], [2.04, 6.15, 43.07], [5.17, 6.15, 42.1], [0.99, 4.66, 41.2], [1.19, 6.75, 39.64], [4.96, 8.54, 39.62], [5.28, 6.08, 36.58], [0.7, 4.88, 36.57], [0.9, 6.97, 35.0], [5.08, 8.46, 34.09], [6.12, 5.48, 33.14], [4.03, 6.97, 32.23], [2.14, 6.06, 30.65], [5.92, 7.89, 30.64]], "relaxed_positions_A": [[1.54, 8.49, 6.91], [2.68, 1.92, 7.72], [2.69, 6.33, 7.76], [1.32, 4.25, 7.07], [4.73, 6.3, 9.36], [0.09, 8.62, 9.32], [0.02, 4.15, 9.36], [4.75, 2.0, 9.55], [1.56, 4.1, 11.54], [3.13, 6.42, 11.65], [3.13, 1.95, 11.65], [1.57, 8.75, 11.75], [4.7, 1.9, 13.8], [0.0, 4.23, 13.89], [0.0, 8.7, 13.89], [4.7, 6.56, 13.98], [1.57, 8.65, 16.03], [3.13, 2.03, 16.12], [3.13, 6.5, 16.12], [1.57, 4.36, 16.22], [4.7, 6.45, 18.27], [0.0, 8.78, 18.36], [0.0, 4.31, 18.36], [4.7, 2.17, 18.45], [1.57, 4.26, 20.5], [3.13, 6.59, 20.59], [3.13, 2.11, 20.59], [1.57, 8.92, 20.69], [4.66, 2.04, 22.77], [6.23, 4.36, 22.79], [6.25, 8.86, 22.81], [4.69, 6.71, 22.93], [1.57, 8.79, 24.95], [3.16, 2.16, 25.19], [3.13, 6.65, 25.1], [1.57, 4.5, 25.1], [4.43, 6.55, 27.38], [5.8, 8.88, 26.82], [5.81, 4.47, 26.71], [4.63, 2.33, 27.56], [3.38, 7.43, 54.52], [0.89, 0.28, 54.53], [1.1, 2.36, 52.95], [3.19, 0.87, 52.03], [0.06, 0.86, 51.08], [2.14, 8.32, 50.17], [2.34, 1.47, 48.61], [4.02, 0.27, 48.59], [0.16, 0.79, 45.55], [1.85, 8.54, 45.54], [2.05, 1.68, 43.97], [4.13, 0.19, 43.07], [1.0, 0.19, 42.1], [3.09, 7.64, 41.2], [3.29, 0.79, 39.64], [0.79, 2.58, 39.62], [1.11, 0.12, 36.57], [2.79, 7.86, 36.57], [2.99, 1.01, 35.0], [0.91, 2.5, 34.1], [1.95, 8.46, 33.13], [6.12, 1.01, 32.23], [4.22, 0.11, 30.68], [1.73, 1.91, 30.63], [5.47, 1.46, 54.52], [2.98, 3.26, 54.53], [3.19, 5.34, 52.95], [5.27, 3.85, 52.03], [2.14, 3.84, 51.08], [4.23, 2.36, 50.17], [4.43, 4.45, 48.61], [6.11, 3.25, 48.59], [2.25, 3.77, 45.55], [3.93, 2.58, 45.54], [4.14, 4.66, 43.97], [6.22, 3.17, 43.07], [3.09, 3.17, 42.1], [5.18, 1.68, 41.2], [5.38, 3.77, 39.64], [2.88, 5.56, 39.62], [3.2, 3.1, 36.57], [4.88, 1.9, 36.57], [5.08, 3.99, 35.0], [2.99, 5.48, 34.11], [4.04, 2.5, 33.14], [1.95, 3.99, 32.24], [0.05, 3.12, 30.7], [3.85, 4.88, 30.68], [1.29, 4.44, 54.52], [5.07, 6.24, 54.53], [5.27, 8.32, 52.95], [1.1, 6.83, 52.03], [4.23, 6.83, 51.08], [0.05, 5.34, 50.17], [0.25, 7.43, 48.61], [1.94, 6.23, 48.59], [4.34, 6.75, 45.55], [6.02, 5.56, 45.54], [6.22, 7.64, 43.97], [2.05, 6.15, 43.07], [5.18, 6.15, 42.1], [1.0, 4.66, 41.2], [1.2, 6.76, 39.64], [4.97, 8.54, 39.62], [5.29, 6.08, 36.57], [0.7, 4.88, 36.57], [0.9, 6.97, 35.0], [5.08, 8.46, 34.1], [6.13, 5.48, 33.14], [4.04, 6.97, 32.23], [2.15, 6.07, 30.65], [5.93, 7.88, 30.65]], "largest_force_eV_per_A": 0.019}, "run_times": ["structure search with the learned potential PET-MAD and D3 (112 atoms): 240 s on 16 vCPUs (AMD EPYC).", "r²SCAN+rVV10 potentials and edges of a bulk crystal in our DFT code, 2 runs (4 to 8 atoms): 5 to 8 s each on 16 vCPUs (AMD EPYC).", "HSE06 band edges of a bulk crystal in our DFT code, 2 runs (4 to 8 atoms): 8 to 9 s each on 16 vCPUs (AMD EPYC).", "r²SCAN+rVV10 relaxation of a slab in our DFT code, 3 runs (40 to 112 atoms): 32 to 439 s each on 16 vCPUs (AMD EPYC, Intel Xeon).", "r²SCAN+rVV10 single point of a slab in our DFT code, 3 runs (40 to 112 atoms): 39 to 251 s each on 16 vCPUs (AMD EPYC, Intel Xeon)."]}